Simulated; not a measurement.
{"reaction": "Ru(cymene) + C6H5OH → RuH(OC6H5)(cymene)", "site": "C6H5OH stands for a phenolic hydroxyl. The surface is an oxidised carbon mask, or a resist.", "fragment": "Ru(cymene) is a fragment of the precursor Ru(cymene)(chd), and the cost of making it is left out.", "what": "Oxidative addition. It breaks H–O, and makes Ru–H and Ru–O.", "abbreviations": {"cymene": "p-cymene, C10H14", "chd": "1,3-cyclohexadiene, C6H8"}, "about": "In area-selective deposition, unwanted growth often starts at a few sites or flaws of the surface that should stay bare. This is one first reaction at such a site, of a precursor, a fragment of one, an inhibitor, a co-reactant or a by-product. The second reactant is a small molecule that stands for one site of a surface, and its other groups only cap the bonds that would go on into the solid. It's free in the gas, so it lacks the solid's stiffness, crowding and neighbouring sites, and a cap that bends round and binds can set a value or a trend. Each molecule is taken as a monomer, though some dimerise, as many of Al's do. The entropies and rates are those of two free molecules, so they don't give a chance of sticking to a surface. The reaction was listed by rule, so the same pair may react faster in another way, and its molecules may never have been made. A complex may be held by a cap, and needn't be the lowest. Formulas show which atoms were joined at the start, and no multiple bonds.", "method": {"program": "PySCF 2.15.1, in Gaussian basis sets with density fitting. Elements beyond Kr have scalar-relativistic core potentials, and lighter ones no relativity.", "search": "The learned potential OrbMol-v2 searched each molecule's shapes, conformers and spins. It sought the path from random guesses with the bonds half made, and by drawing the free molecules together, and followed each saddle down on both sides. Isomers of one complex are taken to interconvert freely.", "structures": "The lowest few forms of each molecule and the lowest path's saddles were relaxed in ωB97X-D3(BJ), in def2-TZVP with def2-SVP on C and H. So were that path's intermediates, and the reactants' complex and the deepest one where the potential binds them by over 34 kJ/mol, in one whole spin. That functional also gave the harmonic vibrations (by finite differences), the dipoles, the Mayer bond orders and the Hirshfeld charges, whose free atoms are spherical, spin-restricted Hartree–Fock ones. A structure that is marked as repeated is ωB97X-V's instead, as are its vibrations.", "energies": "Single points on those structures in def2-TZVPD, with no counterpoise correction. ωB97M-V is the main method, and each molecule has the spin that is lowest in it. Open shells are unrestricted, and so is a singlet saddle, pair's complex or molecule with a partly filled d shell, where ωB97X-D3(BJ) finds that lower. Those states were tested for stability only in that functional, from which the others start. The d⁰ molecules of Cr, Ru and Os were tested too, unless a doubt says otherwise, but are taken as open shells only where all four functionals prefer that by 8 kJ/mol or more, since exact exchange favours it. Other singlet molecules are restricted and untested. r²SCAN has no exact exchange, and usually puts barriers too low. Spin–orbit coupling is left out, but for the levels of free O, OH and halogen atoms, which are from separate first-order PBE0 runs in our DFT code.", "thermal_terms": "Ideal gases at 1 bar, of rigid rotors with unscaled harmonic vibrations, each in one conformer. The entropy of modes under about 100 cm⁻¹ is damped by Grimme's formula. All the methods share these terms.", "rates": "Transition-state theory from the free reactants over each saddle, with Eckart's tunnelling. That is in series with their meeting, as hard spheres 5 Å across, and with the products' parting, by detailed balance with such a meeting (or for a single product, with its falling apart at kT/h). They're forward rates, in the limit of high pressure, with any complex in a steady state. An error of 10 kJ/mol changes one eightfold at 300 °C. The shared entropies' error can be tenfold too, and isn't in the spread."}, "known_errors": ["Against measurements on small molecules, ωB97M-V missed three of our five marks. Its reaction enthalpies are off by 7 kJ/mol on average (8%) in 27 cases with no transition metal, which passed, and by 20 (24%) in 14 with one, which missed. Its 16 rates of abstraction are off threefold on average, which passed. Its 12 other rates are off twentyfold, and their changes between like cases by 106%, which missed. The worst are its only two of transition metals: Ti(NMe2)4 with NH3 is ten million times too slow, for no known reason, and Fe(CO)4 with H2, which changes spin, 20,000 times too fast. Its 20 activation energies are off by 7 kJ/mol (42%), which missed. In that order CCSD(T), which lacks that Ti case, is off by 6%, 16%, elevenfold, eightfold and 21%. Four more cases have no calculated rate. Nearly all the rates are of silanes and germanes, and none is of Mo, W, Ru, Rh or Ir, nor of an exchange between centres, a silylation, an addition to an oxo or a transfer of O.", "In 47 random cases with a rate, most of them small, a separate search from other random starts gave one over ten times higher in 1 (2%), by 300,000 times, and over ten times lower in 2.", "DFT refines only the potential's lowest saddle for a stage, unless that fails. ", "No site's model was checked against a measurement on a surface. So a small difference between two sites may be chance."], "molecules": {"Ru(cymene)": {"repeated": "So it was repeated in ωB97X-V, which gave any structure and vibrations here. ", "spin": "triplet", "other_spins_over_it_kJ_mol": {"singlet, as one determinant that mixes spins (⟨S²⟩ is 1.01 in ωB97M-V), so the pure spin's gap can be twice this": {"ωB97M-V": 33.0, "PW6B95-D3(BJ)": 28.9, "PBE0-D3(BJ)": 31.7, "r²SCAN-D4": 36.2}}, "charges_e": ["Ru +0.19"], "dipole_D": 0.45, "symmetry_number": 1}, "C6H5OH": {"spin": "singlet", "reacting_bonds": ["H–O 0.96 Å, order 0.96"], "dipole_D": 1.35, "symmetry_number": 1}, "RuH(OC6H5)(cymene)": {"search": "This form is from a further search, which started from a minimum that was met in seeking a path to it. It's 15 kJ/mol under the first search's in ωB97M-V, from which the path was sought.", "spin": "singlet", "reacting_bonds": ["Ru–H 1.59 Å, order 0.90", "Ru–O 2.13 Å, order 0.55"], "charges_e": ["Ru +0.33"], "dipole_D": 4.49, "symmetry_number": 1}}, "the_parted_bond_in_the_product": "H–O 2.51 Å, order 0.00", "reaction_enthalpy_at_298_K_kJ_mol": {"ωB97M-V": -200.8, "PW6B95-D3(BJ)": -200.5, "PBE0-D3(BJ)": -200.0, "r²SCAN-D4": -234.6, "range": "34.6 kJ/mol, 17% of their mean size", "signs": "agree"}, "of_which_zero_point_kJ_mol": 3.1, "reaction_entropy_at_298_K_J_mol_K": -219.3, "ωB97M-V_reaction_free_energy_at_1_bar_kJ_mol": {"100 °C": -118.3, "200 °C": -95.5, "300 °C": -72.8, "400 °C": -50.1}, "paths": [{"whole_spin": "singlet", "tries": 112, "path": "The lowest found. A lower one may exist.", "stages": [{"saddle_between": "the reactants' complex and the product, by descents on the potential, whose saddle is like this one", "imaginary_mode_cm-1": "1416i", "enthalpy_over_the_free_reactants_at_298_K_kJ_mol": {"ωB97M-V": -58.1, "PW6B95-D3(BJ)": -64.3, "PBE0-D3(BJ)": -68.7, "r²SCAN-D4": -100.4, "range": "42.3 kJ/mol, 58% of their mean size", "signs": "agree"}, "of_which_zero_point_kJ_mol": -4.6, "entropy_at_298_K_J_mol_K": -216.4, "parting": ["H–O 1.25 Å, order 0.45"], "forming": ["Ru–H 1.71 Å, order 0.50", "Ru–O 2.20 Å, order 0.36"], "other_bonds_between_the_two": ["Ru–C 2.09 Å, order 0.44", "Ru–C 2.27 Å, order 0.51"], "charge_on_the_first_reactants_atoms_e": 0.23, "structure_Å": "Ru 0.00 0.00 0.00; C 1.14 0.36 -3.14; H 1.49 1.13 -3.85; H 0.21 -0.08 -3.53; H 1.90 -0.44 -3.09; C 0.91 0.95 -1.77; C -0.35 1.55 -1.46; H -1.13 1.57 -2.22; C -0.62 2.11 -0.18; H -1.59 2.55 0.03; C 0.36 1.97 0.84; C 0.12 2.45 2.27; H 0.73 1.80 2.91; C 0.63 3.89 2.41; H 0.05 4.57 1.76; H 0.52 4.24 3.45; H 1.69 3.97 2.13; C -1.33 2.32 2.72; H -1.42 2.55 3.80; H -1.71 1.30 2.54; H -1.99 3.03 2.19; C 1.63 1.38 0.52; H 2.35 1.24 1.33; C 1.92 0.91 -0.78; H 2.88 0.44 -0.99; O -0.66 -2.06 -0.41; H -1.35 -1.03 -0.21; C 0.13 -1.97 0.69; C 1.45 -2.53 0.72; H 1.79 -3.11 -0.15; C 2.23 -2.33 1.82; H 3.24 -2.75 1.85; C 1.75 -1.56 2.93; H 2.40 -1.41 3.80; C 0.47 -1.08 2.94; H 0.08 -0.58 3.84; C -0.42 -1.28 1.83; H -1.50 -1.29 2.02"}]}, {"whole_spin": "triplet", "tries": 224, "path": "The lowest found. A lower one may exist.", "stages": [{"saddle_between": "the reactants' complex and the product, by descents on the potential, whose saddle is like this one", "imaginary_mode_cm-1": "1038i", "enthalpy_over_the_free_reactants_at_298_K_kJ_mol": {"ωB97M-V": 5.9, "PW6B95-D3(BJ)": -2.7, "PBE0-D3(BJ)": -10.1, "r²SCAN-D4": -44.2, "range": "50.1 kJ/mol, 319% of their mean size", "signs": "differ"}, "of_which_zero_point_kJ_mol": -11.1, "entropy_at_298_K_J_mol_K": -200.1, "parting": ["H–O 1.45 Å, order 0.28"], "forming": ["Ru–H 1.71 Å, order 0.63", "Ru–O 2.59 Å, order 0.19"], "other_bonds_between_the_two": ["Ru–C 2.30 Å, order 0.32", "Ru–C 2.28 Å, order 0.40"], "charge_on_the_first_reactants_atoms_e": 0.25, "spin_on_them": 1.32, "structure_Å": "Ru 0.00 0.00 0.00; C 3.42 -0.03 0.50; H 3.39 0.11 1.59; H 4.33 0.45 0.11; H 3.49 -1.11 0.29; C 2.19 0.56 -0.15; C 1.68 0.02 -1.37; H 2.16 -0.85 -1.82; C 0.55 0.61 -2.02; H 0.19 0.16 -2.95; C -0.14 1.71 -1.45; C -1.35 2.35 -2.10; H -1.99 2.70 -1.26; C -2.18 1.36 -2.93; H -1.65 1.08 -3.85; H -3.13 1.83 -3.23; H -2.40 0.45 -2.36; C -0.93 3.57 -2.92; H -0.38 4.30 -2.30; H -1.81 4.08 -3.35; H -0.28 3.27 -3.75; C 0.33 2.18 -0.19; H -0.24 2.95 0.33; C 1.49 1.64 0.43; H 1.80 2.02 1.41; O -2.19 -1.39 -0.06; H -0.81 -1.42 -0.50; C -2.14 -0.34 0.77; C -3.05 0.76 0.60; H -3.75 0.72 -0.24; C -3.04 1.82 1.48; H -3.74 2.64 1.34; C -2.13 1.85 2.57; H -2.14 2.70 3.26; C -1.27 0.80 2.78; H -0.60 0.79 3.64; C -1.25 -0.31 1.88; H -0.74 -1.24 2.17"}], "lowest_complexes_found": [{"what": "the reactants' complex", "enthalpy_over_the_free_reactants_at_298_K_kJ_mol": {"ωB97M-V": -105.0, "PW6B95-D3(BJ)": -109.7, "PBE0-D3(BJ)": -118.1, "r²SCAN-D4": -140.7, "range": "35.7 kJ/mol, 30% of their mean size", "signs": "agree"}, "entropy_at_298_K_J_mol_K": -189.0, "parting": ["H–O 0.97 Å, order 0.95"], "forming": ["Ru–H 3.33 Å, order 0.00", "Ru–O 3.11 Å, order 0.00"], "other_bonds_between_the_two": ["Ru–C 2.15 Å, order 0.44", "Ru–C 2.26 Å, order 0.52", "Ru–C 2.23 Å, order 0.51"], "charge_on_the_first_reactants_atoms_e": 0.17, "spin_on_them": 1.28}]}], "rates": {"whole_spin": "singlet", "°C": [100, 200, 300, 400], "log10_rate_constant_cm3_per_molecule_and_s": {"ωB97M-V": [-9.9, -11.3, -12.3, -13.0], "PW6B95-D3(BJ)": [-9.6, -10.7, -11.8, -12.5], "PBE0-D3(BJ)": [-9.6, -10.2, -11.4, -12.2], "r²SCAN-D4": [-9.6, -9.5, -9.5, -9.9], "range": [0.3, 1.8, 2.8, 3.1]}, "ωB97M-V_log10_chance_per_collision": [-0.4, -1.8, -2.8, -3.6], "ωB97M-V_limited_at_300_°C_by": "a saddle", "ωB97M-V_tunnelling_factor_at_the_highest_saddle": [1.0, 1.0, 1.0, 1.0]}, "doubts": ["Some of these results are doubtful; see the notes after them."], "notes_on_the_results": {"doubts": ["In the product the new group has bent back and binds the metal again (Ru–C 2.19 Å, order 0.29; Ru–C 2.30 Å, order 0.44), which lowers its enthalpy and entropy. A surface may not allow that, unless it's by a neighbouring group of the site itself.", "The highest saddle is also held by another of the model's groups (Ru–C 2.09 Å, order 0.44; Ru–C 2.27 Å, order 0.51). Unless that is a neighbouring group of the site itself, a surface may not offer it, so the saddle may lie too low.", "The rate is the singlet path's, which the reactants in their lowest spins can reach only by a change of spin. That crossing wasn't calculated, and can make it far slower.", "The triplet path, which the reactants enter with no crossing, gives a log10 rate constant of -17.2 at 300 °C in ωB97M-V, which is what would remain if they never crossed on the way in.", "Its highest saddle lies below the free reactants in electronic energy, where transition-state theory overstates the rate. No barrier was sought on the way into the complex before it."]}, "run_times": ["search over shapes, conformers and spins, with the learned potential OrbMol-v2, 2 runs (25 to 38 atoms): 196 to 445 s each on 16 vCPUs (AMD EPYC).", "ωB97X-D3(BJ) relaxations and vibrations, and single points in four functionals, in PySCF, 3 runs (25 to 38 atoms): 4,987 to 14,556 s each on 16 vCPUs (AMD EPYC).", "search over shapes, conformers and spins, with the learned potential OrbMol-v2 (13 atoms): 37 s on 4 vCPUs (AMD EPYC).", "ωB97X-D3(BJ) relaxations and vibrations, and single points in four functionals, in PySCF (13 atoms): 454 s on 4 vCPUs (Intel Xeon).", "search for a reaction's path, with the learned potential OrbMol-v2, 3 runs (38 atoms): 1,816 to 3,109 s each on 16 vCPUs (AMD EPYC).", "ωB97X-D3(BJ) saddle search and vibrations, and single points in four functionals, in PySCF, 2 runs (38 atoms): 9,638 to 17,029 s each on 16 vCPUs (AMD EPYC).", "ωB97X-D3(BJ) relaxation of a complex, its vibrations, and single points in four functionals, in PySCF (38 atoms): 15,486 s on 16 vCPUs (AMD EPYC).", "ωB97X-V relaxations and vibrations, and single points in four functionals, in PySCF (25 atoms): 3,333 s on 32 vCPUs (Intel Xeon)."]}